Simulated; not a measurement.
{"series": "Wet etching by two HF, with 3 further water molecules: Si–NH₂, with NH₂ or NHSiH₃ on the centre", "what_changes": "the number of NHSiH₃ groups on the centre", "about": "These values are gathered from the members' own records, and the series may have further members that aren't given here. A pair of members is compared in the methods that have both. The methods disagree on it if two put it in opposite orders, each by more than any stated margin, and it's otherwise too close to tell if one is within that margin. Signs are counted likewise. A percentage is null where the mean size is within the margin. Agreement between methods doesn't show that they're right.", "quantities": [{"quantity": "the free-energy barrier at 25 °C, in kJ/mol, as the largest rise from the separate reactants, their complex or an intermediate", "methods_and_checks": ["Each cluster is a free molecule, whose name gives the bond that breaks after a dash, or as atoms 1 and 2 of its SMILES, and one step's rate isn't a film's etch rate. The functionals' values are def2-TZVPD single points by PySCF 2.15.1, in SMD water unless another continuum is named, on B3LYP-D4's structures, which a learned potential proposed, and with B3LYP-D4's vibrations. Any CCSD(T) is Psi4 1.11's DLPNO, with MP2's correction to the basis limit and ωB97M-V's solvation. The separate reactants are the cluster alone, and the etchant with its waters, each at 1 mol/L but for water, which is pure. Every method's barrier is along the path whose top is the lowest found by ωB97M-V, though it may start from a minimum beside that path, and every method's highest free energy is on that same path, which needn't be the lowest by the other methods. These calculations missed their check against measurements. ωB97M-V's barriers are 13 kJ/mol (17%) off on average for molecules in water, and order 49 of 53 clearly different pairs rightly, but its differences are about as far off as the measured ones are large. Against films' etch rates it's 27 kJ/mol (30%) off for Si, Ge and their compounds, and 44 (54%) too low for metals' oxides. It orders only 24 of 35 clear pairs of films rightly, and wrongly makes nitride faster than silica in dilute HF, and Ge slower than Si in H₂O₂.", "The etchant's parts start together, and the cost of bringing them together from a dilute bath is left out."], "members": [{"member": "Si(NH₂)₃–NH₂", "note": "Associative. Its zero leaves out the coming together of HF and HF from a dilute bath, whose free energy is +4 kJ/mol by ωB97M-V at 1 mol/L, from three waters round each.", "ωB97M-V": 40.4, "PBE0-D3(BJ)": 42.2, "r²SCAN-D4": 42.8, "LC-ωPBE-D3(BJ)": 46.6, "CCSD(T)": 44.1, "ωB97M-V in C-PCM": 32.2}, {"member": "Si(NHSiH₃)(NH₂)₂–NH₂", "note": "Associative. Its zero leaves out the coming together of HF and HF from a dilute bath, whose free energy is +4 kJ/mol by ωB97M-V at 1 mol/L, from three waters round each.", "ωB97M-V": 42.6, "PBE0-D3(BJ)": 46.6, "r²SCAN-D4": 42.2, "LC-ωPBE-D3(BJ)": 45.0}, {"member": "Si(NHSiH₃)₂(NH₂)–NH₂", "note": "Associative. Its zero leaves out the coming together of HF and HF from a dilute bath, whose free energy is +4 kJ/mol by ωB97M-V at 1 mol/L, from three waters round each.", "ωB97M-V": 34.3, "PBE0-D3(BJ)": 38.3, "r²SCAN-D4": 38.0, "LC-ωPBE-D3(BJ)": 39.6, "ωB97M-V in C-PCM": 37.9}]}, {"quantity": "the path's highest free energy above the separate reactants at 25 °C, in kJ/mol", "methods_and_checks": ["Each cluster is a free molecule, whose name gives the bond that breaks after a dash, or as atoms 1 and 2 of its SMILES, and one step's rate isn't a film's etch rate. The functionals' values are def2-TZVPD single points by PySCF 2.15.1, in SMD water unless another continuum is named, on B3LYP-D4's structures, which a learned potential proposed, and with B3LYP-D4's vibrations. Any CCSD(T) is Psi4 1.11's DLPNO, with MP2's correction to the basis limit and ωB97M-V's solvation. The separate reactants are the cluster alone, and the etchant with its waters, each at 1 mol/L but for water, which is pure. Every method's barrier is along the path whose top is the lowest found by ωB97M-V, though it may start from a minimum beside that path, and every method's highest free energy is on that same path, which needn't be the lowest by the other methods. These calculations missed their check against measurements. ωB97M-V's barriers are 13 kJ/mol (17%) off on average for molecules in water, and order 49 of 53 clearly different pairs rightly, but its differences are about as far off as the measured ones are large. Against films' etch rates it's 27 kJ/mol (30%) off for Si, Ge and their compounds, and 44 (54%) too low for metals' oxides. It orders only 24 of 35 clear pairs of films rightly, and wrongly makes nitride faster than silica in dilute HF, and Ge slower than Si in H₂O₂.", "The etchant's parts start together, and the cost of bringing them together from a dilute bath is left out."], "members": [{"member": "Si(NH₂)₃–NH₂", "ωB97M-V": -2.4, "PBE0-D3(BJ)": -0.2, "r²SCAN-D4": -5.7, "LC-ωPBE-D3(BJ)": -1.8, "CCSD(T)": 3.2, "ωB97M-V in C-PCM": 3.1}, {"member": "Si(NHSiH₃)(NH₂)₂–NH₂", "ωB97M-V": -0.1, "PBE0-D3(BJ)": 2.8, "r²SCAN-D4": -0.3, "LC-ωPBE-D3(BJ)": -2.7, "ωB97M-V in C-PCM": 10.7}, {"member": "Si(NHSiH₃)₂(NH₂)–NH₂", "ωB97M-V": 5.2, "PBE0-D3(BJ)": 9.0, "r²SCAN-D4": 3.4, "LC-ωPBE-D3(BJ)": 5.8, "ωB97M-V in C-PCM": 12.2}], "agreement": {"margin": 4.0, "all methods": {"on_each_member's_sign": {"agree": 0, "disagree": 0, "too_close_to_tell": 3}, "on_each_pair's_order": {"agree": 1, "disagree": 0, "too_close_to_tell": 2}}, "PBE0-D3(BJ) against ωB97M-V": {"on_each_member's_sign": {"agree": 1, "disagree": 0, "too_close_to_tell": 2}, "on_each_pair's_order": {"agree": 2, "disagree": 0, "too_close_to_tell": 1}, "mean_difference": 2.97, "mean_absolute_difference_as_percent_of_the_mean_size": null, "mean_absolute_difference_in_changes_between_members_as_percent_of_their_mean_size": 21.1}, "r²SCAN-D4 against ωB97M-V": {"on_each_member's_sign": {"agree": 0, "disagree": 0, "too_close_to_tell": 3}, "on_each_pair's_order": {"agree": 1, "disagree": 0, "too_close_to_tell": 2}, "mean_difference": -1.77, "mean_absolute_difference_as_percent_of_the_mean_size": null, "mean_absolute_difference_in_changes_between_members_as_percent_of_their_mean_size": 40.8}, "LC-ωPBE-D3(BJ) against ωB97M-V": {"on_each_member's_sign": {"agree": 1, "disagree": 0, "too_close_to_tell": 2}, "on_each_pair's_order": {"agree": 2, "disagree": 0, "too_close_to_tell": 1}, "mean_difference": -0.467, "mean_absolute_difference_as_percent_of_the_mean_size": null, "mean_absolute_difference_in_changes_between_members_as_percent_of_their_mean_size": 42.1}, "ωB97M-V in C-PCM against ωB97M-V": {"on_each_member's_sign": {"agree": 1, "disagree": 0, "too_close_to_tell": 2}, "on_each_pair's_order": {"agree": 1, "disagree": 0, "too_close_to_tell": 2}, "mean_difference": 7.77, "mean_absolute_difference_as_percent_of_the_mean_size": null, "mean_absolute_difference_in_changes_between_members_as_percent_of_their_mean_size": 69.7}}}]}